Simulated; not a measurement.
{"formula": "Ca2Pd3Pt", "space_group": "R-3m", "property": "orbital make-up of the electronic states", "method": {"name": "r²SCAN, with Löwdin's projections of the states", "program": "our DFT code", "known_error": "In our tests on 61 crystals, our DFT code and VASP agreed within 0.05 eV on a centre and 1 point on a share nine times in ten, but another choice of orbitals often changes a share by 10 to 60% of itself, and typically moves a centre by 0.1 eV, or by 0.3 for an early metal's d and 0.7 for a metal's p."}, "notes": ["Our DFT code projects the states on free atoms' orbitals, made orthogonal by Löwdin's method, and our own script averages over energy, so counts and shares are approximate.", "A shell's centre is the mean energy of the middle 80% of its filled states, over all its element's atoms, and its marks are the means around their 10% and 90% points. Its count includes its share of the bonds, so a formally empty shell has one too.", "Energies are from the Fermi level, and states are counted down to −12 eV. A shell may have gaps between its marks, so its centre is a mean and needn't be a level. Weight in a distant band can pull a mark far out, and the centre too.", "Densities of states are of both spins, and are converged to about 5%, except beside narrow peaks and in dips. Those at the Fermi level are averaged over about 0.1 eV, so beside a steep edge they take in its tail.", "The rest of the states lies in shells that aren't named, such as most elements' outer s, or in no orbital, as between the atoms. Most metals' empty p shells aren't projected on, so their neighbours' counts and shares take in part of that weight.", "The empty d shell of Ca is projected on for the shares, and not for the counts.", "The d shell of Ca is wide enough to take in part of the neighbours' states, so its weight at the Fermi level can be too high.", "These states are calculated without spin–orbit coupling, which would split Pt 5d."], "values": {"filled_shells": {"Pd 4d": {"electrons_per_atom": 9.5, "centre_eV": -2.94, "lower_mark_eV": -4.6, "upper_mark_eV": -1.3}, "Pt 5d": {"electrons_per_atom": 9.3, "centre_eV": -3.09, "lower_mark_eV": -4.7, "upper_mark_eV": -1.2}}, "states_at_the_fermi_level_per_eV_per_atom": 0.58, "mean_states_per_eV_per_atom_in_ranges_from_the_fermi_level": {"−1.5 to 0 eV": 0.61, "−0.3 to 0 eV": 0.46, "0 to 0.3 eV": 0.56, "0 to 1.5 eV": 0.44}, "shares_at_the_fermi_level_percent": {"Pd 4d": 42, "Pt 5d": 17, "Ca 3d": 10, "the rest": 30}, "states_at_the_fermi_level_per_eV_per_atom_of_its_element": {"Ca 3d": 0.18, "Pd 4d": 0.5, "Pt 5d": 0.6}}, "structure": {"cell": {"a": 5.413, "c": 13.291}, "sites": [["Ca", "6c", 0, 0, 0.3742], ["Pd", "9d", 0.5, 0, 0.5], ["Pt", "3a", 0, 0, 0]], "relaxed_in": "r²SCAN", "starting_structure": "a guess, made by putting other elements into another crystal's structure, and relaxing or resizing it with learned potentials"}, "ground_state": {"method": "r²SCAN", "program": "our DFT code", "energy_above_hull_meV_per_atom": 0, "magnetic_order": "none"}, "notes_on_the_results": {"notes": ["Within 1.5 eV of the Fermi level the density of states, per eV and atom and averaged over about 0.1 eV, is highest (1.20) at −1.35 eV. Within 1.5 eV of the Fermi level it is lowest (0.27) at +0.65 eV."]}, "run_times": {"this_property": ["Our DFT code, r²SCAN single point with density of states, 2 runs (6 atoms, 8×8×8 k-mesh, 15×15×15 k-mesh for the density of states): 13 to 15 s each on 16 vCPUs (AMD EPYC).", "Of these, the runs added for the analysis of the shells (methods run: r²SCAN) used 3.5 vCPU-minutes.", "Of these, the runs added for the analysis of the Fermi level (methods run: r²SCAN) used 4.0 vCPU-minutes.", "A calculation may also rest on runs that weren't added for it."]}}